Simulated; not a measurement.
{"series": "Local modes of C_O–v_O in polar orthorhombic HfO₂, by charge", "what_changes": "the charge", "about": "These values are gathered from the members' own records, and the series may have further members that aren't given here. A pair of members is compared in the methods that have both. The methods disagree on it if two put it in opposite orders, each by more than any stated margin, and it's otherwise too close to tell if one is within that margin. Signs are counted likewise. A percentage is null where the mean size is within the margin. Agreement between methods doesn't show that they're right.", "quantities": [{"quantity": "the harmonic wavenumber of the highest local vibrational mode of the defect's light atoms and their neighbours, in cm⁻¹", "methods_and_checks": ["Plane-wave PAW DFT in VASP, by finite displacements, in cells of 64 to 224 sites. Each method relaxes the defect itself, on one fixed lattice. A mode counts as local only outside the host's phonon bands, so a defect with none may still vibrate faster than one whose mode lies in a gap between them. Another method's value is for the mode that is highest in r²SCAN, though it may not be that method's own highest. It's r²SCAN's value times their ratio, which may be from a smaller cell or fewer k-points. A small v is a vacancy. For modes of heavier atoms, r²SCAN passed a check against 45 measured lines in semiconductors, with none in an oxide. It found no mode for one. Its harmonic values of the rest were 2.0% off on average and 9% at worst, and its changes between defects in one host were 8% off, with the right sign in 269 of the 270 that were over 3%. HSE06 was about 2% off, and PBEsol and RPBE 3 to 4% too low."], "members": [{"member": "-4", "note": "In r²SCAN it lies 7% above the host's phonon bands. The light atom with the largest share is C (85%), which is nearest to Hf at 2.07 Å and Hf at 2.08 Å.", "r²SCAN": 844.0, "HSE06": 847.0, "PBEsol": 829.0, "RPBE": 798.0}, {"member": "-2", "note": "In r²SCAN it lies 6% above the host's phonon bands, but so near them that the longest longitudinal optical waves, which the cell lacks, may reach it. The light atom with the largest share is C (79%), which is nearest to Hf at 2.09 Å and Hf at 2.10 Å.", "r²SCAN": 833.0, "HSE06": 836.0, "PBEsol": 811.0, "RPBE": 835.0}, {"member": "+2", "note": "In r²SCAN it lies 13% above the host's phonon bands. The light atom with the largest share is C (73%), which is nearest to O at 1.51 Å and Hf at 2.17 Å.", "r²SCAN": 889.0, "HSE06": 941.0, "PBEsol": 922.0, "RPBE": 889.0}, {"member": "+3", "note": "In r²SCAN it lies 31% above the host's phonon bands. The light atom with the largest share is C (68%), which is nearest to O at 1.41 Å and Hf at 2.20 Å.", "r²SCAN": 1031.0, "HSE06": 1093.0, "PBEsol": 1068.0, "RPBE": 1029.0}], "agreement": {"margin": 10.0, "all methods": {"on_each_member's_sign": {"agree": 4, "disagree": 0}, "on_each_pair's_order": {"agree": 5, "disagree": 1}}, "HSE06 against r²SCAN": {"on_each_member's_sign": {"agree": 4, "disagree": 0}, "on_each_pair's_order": {"agree": 6, "disagree": 0}, "mean_difference": 30.0, "mean_absolute_difference_as_percent_of_the_mean_size": 3.3, "mean_absolute_difference_in_changes_between_members_as_percent_of_their_mean_size": 35.4}, "PBEsol against r²SCAN": {"on_each_member's_sign": {"agree": 4, "disagree": 0}, "on_each_pair's_order": {"agree": 6, "disagree": 0}, "mean_difference": 8.25, "mean_absolute_difference_as_percent_of_the_mean_size": 3.0, "mean_absolute_difference_in_changes_between_members_as_percent_of_their_mean_size": 35.2}, "RPBE against r²SCAN": {"on_each_member's_sign": {"agree": 4, "disagree": 0}, "on_each_pair's_order": {"agree": 5, "disagree": 1}, "mean_difference": -11.5, "mean_absolute_difference_as_percent_of_the_mean_size": 1.4, "mean_absolute_difference_in_changes_between_members_as_percent_of_their_mean_size": 22.8}}}]}